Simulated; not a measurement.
{"material": "I4/mcm AgAuF₄(112) on R3m InSe(0001)", "family": "junctions of semiconductors and insulators", "design": {"substrate": "InSe R3m", "film": "AgAuF4", "fit": 1}, "method": "One abrupt interface between two stoichiometric slabs in vacuum, at 0 K, with the film strained to the substrate. Indices are on the axes of each space group's standard setting. Each crystal was relaxed beforehand in r²SCAN+rVV10 in VASP. The learned potential PET-MAD ranked its faces and endings, and with D3 chose the arrangement, and but for magnetic metals and some other magnets set the film's thinning and inner displacements and each slab's far face, which DFT holds as they are. r²SCAN+rVV10 in our DFT code (PAW, 480 eV, dipole correction) relaxed up to 6 Å on each side of the interface, and the same atoms of each slab alone, for up to three pairs of endings. The values are those of the pair with the highest work of separation less the cost of its two cuts, which is the potential's less what the bare slabs gain in DFT. Band edges are those of the unstrained bulk crystals in HSE06, plus any spin–orbit shift from r²SCAN in VASP, lined up by the atoms' potentials in each slab's middle, and followed to the interface along any field there.", "check_against_measurements": {"summary": "The valence offsets were compared with published measurements on 103 pairs, whatever face was measured, and the conduction offsets on 40, many of them derived from measured gaps. They were 0.91 and 0.93 eV off (root mean square). Half of the valence offsets were within 0.38 eV, but 19 missed by over 1 eV, and the worst by 3.9 eV. Sorted afterwards, those with a face that is said to be made neutral by a partly filled plane, or with a warning of a field, did no better than predicting no change, and those with a gap of over 6 eV were about 1.2 eV off. The work and the dipole are unchecked. About a fifth of the library was added after this comparison: most of its magnets, ordered alloys and semimetals, every crystal of over 24 atoms, and those with Pr, Nd or a noble gas.", "properties": {"valence offset": {"bar": "missed, with a mean error in a change of 0.92 eV, against a bar of 0.35 and 1.76 for predicting no change", "least_change_taken_as_resolved": "0.95 eV"}, "conduction offset": {"bar": "missed, with a mean error in a change of 0.70 eV, against a bar of 0.35 and 1.42 for predicting no change", "least_change_taken_as_resolved": "0.95 eV"}}}, "known_limit": "Our DFT code often warns that a k-mesh, which is shifted off Γ, lacks the crystal's symmetry. For 107 bulk crystals with that warning, the HSE06 gaps were within 0.1 eV of VASP's. Its effect on the slabs is untested.", "warnings": ["Nothing tests how far the two crystals would react in time, or whether this interface could be grown. Other faces, endings or oxygen contents can give very different values."], "caution": "Some of these results are doubtful; see the notes after them.", "substrate": {"formula": "InSe", "space_group": "R3m", "lattice_lengths_A": [4.022, 4.022, 25.297], "face": "(0001)", "cells_in_the_ending": 1, "outer_planes_before_relaxing": "Se, In at 1.3 Å", "on_the_relaxed_bare_face": "each element's outermost atom lies at a depth of 0.0 Å for Se and 1.3 Å for In", "hse06_gap_eV": 1.12, "r2scan_rvv10_gap_without_spin_orbit_coupling_eV": 0.8, "spin_orbit_coupling_included": true, "bare_ionisation_energy_eV": 5.68, "bare_electron_affinity_eV": 4.55}, "film": {"formula": "AgAuF4", "space_group": "I4/mcm", "lattice_lengths_A": [5.623, 5.623, 10.803], "face": "(112)", "cells_in_the_ending": 1, "outer_planes_before_relaxing": "F, F₂ at 1.1 Å, Ag₂Au₂F at 1.9 Å, F at 2.2 Å", "on_the_relaxed_bare_face": "each element's outermost atom lies at a depth of 0.0 Å for F, 1.9 Å for Au and 2.0 Å for Ag", "note": "The lattice lengths are the unstrained crystal's, and the bare levels the strained film's.", "hse06_gap_eV": 2.3, "r2scan_rvv10_gap_without_spin_orbit_coupling_eV": 1.03, "spin_orbit_coupling_included": true, "bare_ionisation_energy_eV": 8.08, "bare_electron_affinity_eV": 5.78}, "fit": "1 cell of AgAuF₄(112) on 4 of InSe(0001), with [11-1] along [10-10], in 56.0 Å² and 132 atoms; the film is strained by +3.9% and +1.1% in the plane and −1.8% along its normal", "values": {"valence_offset_eV": -1.7, "conduction_offset_eV": -0.53, "work_of_separation_J_per_m2": 0.32, "shortest_distance_across_A": 2.81, "interface_dipole_eV": 0.7, "alignment": "staggered (type II), with the lower conduction edge in AgAuF₄ and the higher valence edge in InSe"}, "standard_errors": {"valence_offset_eV": 0.2, "conduction_offset_eV": 0.2, "interface_dipole_eV": 0.2}, "definitions": {"valence_offset_eV": "The film's valence edge less the substrate's.", "conduction_offset_eV": "The film's conduction edge less the substrate's.", "work_of_separation_J_per_m2": "The energy to part the interface into two relaxed slabs, with the film still strained.", "shortest_distance_across_A": "The shortest distance between an atom of the substrate and one of the film.", "interface_dipole_eV": "How far joining raises the film's levels against the substrate's, from where a common vacuum level puts them.", "standard_errors": "Rough allowances for tied endings, a field in a slab, charge in r²SCAN's bands or a semimetal's gap on the k-mesh. They aren't statistical, and leave out the method's own error."}, "search": ["the learned potential PET-MAD, with D3's dispersion, relaxed 32 placings, and has a work of separation of 0.36 J/m² for this one", "InSe ends, before relaxing and in one cell of its face, in Se, In at 1.3 Å", "AgAuF₄ ends, before relaxing and in one cell of its face, in F, F₂ at 1.1 Å, Ag₂Au₂F at 1.9 Å, F at 2.2 Å"], "other_endings": [], "bonding": "shortest distance across 2.81 Å (F–Se, the film's atom first); contacts within 1.17 times their covalent radii and 0.7 Å of both atoms' shortest: none", "structure": {"cell_A": [[0.0, 6.966, 0.0], [-8.044, 0.0, 0.0], [0.0, 0.0, 60.48]], "symbols": "Se In In Se Se In In Se Se In In Se Se In In Se Se In In Se Se In In Se Se In In Se Se In In Se Se In In Se Se In In Se Se In In Se Se In In Se F F F F Ag Ag Au Au F F F F F F F F Ag Ag Au Au F F F F F F F F Ag Ag Au Au F F F F F F F F Ag Ag Au Au F F F F F F F F Ag Ag Au Au F F F F F F F F Ag Ag Au Au F F F F F F F F Ag Ag Au Au F F F F", "substrate_atoms": 48, "positions_from_the_learned_potential_A": [[-2.01, 3.49, 7.07], [-4.02, 2.33, 8.34], [-4.02, 2.32, 11.13], [-0.0, 0.0, 12.4], [-4.02, 2.32, 15.51], [-2.01, 1.16, 16.78], [-2.01, 1.16, 19.57], [-4.02, 2.32, 20.84], [-2.01, 1.16, 23.94], [-4.02, 0.0, 25.24], [-6.05, 3.45, 27.93], [-2.02, 1.22, 29.27], [-4.02, 0.01, 7.07], [-6.03, 5.81, 8.34], [-6.03, 5.81, 11.13], [-2.01, 3.48, 12.4], [-6.03, 5.81, 15.51], [-4.02, 4.64, 16.78], [-4.02, 4.64, 19.57], [-6.03, 5.81, 20.84], [-4.02, 4.64, 23.94], [-6.03, 3.48, 25.19], [-0.02, 6.95, 28.06], [-4.09, 4.59, 29.22], [-6.03, 3.49, 7.07], [-8.04, 2.33, 8.34], [-0.0, 2.32, 11.13], [-4.02, 0.0, 12.4], [-0.0, 2.32, 15.51], [-6.03, 1.16, 16.78], [-6.03, 1.16, 19.57], [0.0, 2.32, 20.84], [-6.03, 1.16, 23.94], [-0.0, 0.0, 25.24], [-2.03, 3.5, 28.01], [-6.05, 1.18, 29.27], [-8.04, 0.01, 7.07], [-2.01, 5.81, 8.34], [-2.01, 5.81, 11.13], [-6.03, 3.48, 12.4], [-2.01, 5.81, 15.51], [-8.04, 4.64, 16.78], [0.0, 4.64, 19.57], [-2.01, 5.81, 20.84], [-0.0, 4.64, 23.94], [-2.01, 3.49, 25.22], [-4.03, 6.95, 28.06], [-8.01, 4.59, 29.22], [-2.09, 6.31, 53.41], [-7.46, 5.18, 52.06], [-4.73, 5.18, 52.08], [-2.06, 1.53, 51.76], [-3.99, 3.02, 51.42], [-0.16, 3.03, 51.39], [-2.07, 6.54, 51.53], [-6.09, 6.41, 51.48], [-2.07, 4.59, 51.25], [-4.72, 0.72, 50.89], [-7.44, 0.72, 50.87], [-6.09, 3.57, 50.2], [-2.04, 6.77, 49.57], [-3.44, 2.82, 49.07], [-0.67, 2.79, 49.01], [-6.09, 5.86, 48.6], [-0.03, 0.44, 48.36], [-4.08, 0.46, 48.36], [-6.07, 3.92, 48.29], [-2.06, 3.94, 48.26], [-6.05, 1.99, 48.01], [-0.68, 5.02, 47.41], [-3.43, 5.1, 47.52], [-2.05, 1.21, 47.09], [-6.06, 4.23, 46.36], [-7.42, 0.43, 46.04], [-4.67, 0.34, 45.93], [-2.2, 3.42, 45.44], [-4.04, 4.99, 45.17], [-0.04, 4.96, 45.14], [-2.04, 1.49, 45.15], [-6.06, 1.49, 45.15], [-1.88, 6.53, 44.87], [-4.71, 2.57, 44.27], [-7.45, 2.65, 44.37], [-6.07, 5.73, 43.95], [-2.03, 1.78, 43.21], [-3.4, 4.94, 42.89], [-0.65, 4.85, 42.79], [-6.22, 0.97, 42.29], [-0.02, 2.54, 42.02], [-4.06, 2.51, 41.99], [-6.06, 6.01, 42.01], [-2.04, 6.01, 42.01], [-5.9, 4.08, 41.72], [-0.68, 0.12, 41.12], [-3.43, 0.2, 41.23], [-2.05, 3.28, 40.8], [-6.06, 6.3, 40.07], [-7.42, 2.49, 39.75], [-4.67, 2.41, 39.64], [-2.2, 5.49, 39.15], [-4.04, 0.1, 38.88], [-0.04, 0.06, 38.85], [-2.04, 3.56, 38.86], [-6.06, 3.56, 38.87], [-1.88, 1.63, 38.58], [-4.71, 4.64, 37.98], [-7.45, 4.72, 38.09], [-6.07, 0.83, 37.66], [-2.03, 3.85, 36.93], [-3.43, 6.87, 36.5], [-0.66, 6.85, 36.47], [-6.08, 3.03, 35.97], [-8.01, 4.54, 35.69], [-4.1, 4.54, 35.66], [-6.07, 1.09, 35.72], [-2.04, 1.05, 35.74], [-6.06, 6.11, 35.41], [-0.66, 2.2, 34.98], [-3.43, 2.2, 34.99], [-2.03, 5.07, 34.48], [-6.07, 1.4, 33.78], [-7.41, 4.26, 33.07], [-4.69, 4.26, 33.07], [-2.04, 0.38, 32.91], [-3.96, 1.96, 32.64], [-0.12, 1.96, 32.62], [-2.03, 5.41, 32.57], [-6.06, 5.53, 32.47], [-2.03, 3.48, 32.19], [-4.67, 6.76, 31.86], [-7.44, 6.76, 31.86], [-2.03, 5.8, 30.69]], "relaxed_positions_A": [[-2.01, 3.49, 7.07], [-4.02, 2.33, 8.34], [-4.02, 2.32, 11.13], [0.0, 0.0, 12.4], [-4.02, 2.32, 15.51], [-2.01, 1.16, 16.78], [-2.01, 1.16, 19.57], [-4.02, 2.32, 20.84], [-2.01, 1.16, 23.94], [-4.02, 0.01, 25.24], [-6.04, 3.46, 27.91], [-2.01, 1.26, 29.32], [-4.02, 0.01, 7.07], [-6.03, 5.81, 8.34], [-6.03, 5.81, 11.13], [-2.01, 3.48, 12.4], [-6.03, 5.81, 15.51], [-4.02, 4.64, 16.78], [-4.02, 4.64, 19.57], [-6.03, 5.81, 20.84], [-4.02, 4.64, 23.94], [-6.03, 3.48, 25.17], [-0.01, 6.98, 28.07], [-4.1, 4.6, 29.23], [-6.03, 3.49, 7.07], [-8.04, 2.33, 8.34], [0.0, 2.32, 11.13], [-4.02, 0.0, 12.4], [0.0, 2.32, 15.51], [-6.03, 1.16, 16.78], [-6.03, 1.16, 19.57], [0.0, 2.32, 20.84], [-6.03, 1.16, 23.94], [-0.0, 0.01, 25.24], [-2.02, 3.53, 28.0], [-6.04, 1.22, 29.32], [-8.04, 0.01, 7.07], [-2.01, 5.81, 8.34], [-2.01, 5.81, 11.13], [-6.03, 3.48, 12.4], [-2.01, 5.81, 15.51], [-8.04, 4.64, 16.78], [0.0, 4.64, 19.57], [-2.01, 5.81, 20.84], [0.0, 4.64, 23.94], [-2.01, 3.49, 25.21], [-4.02, 6.98, 28.07], [-7.98, 4.6, 29.23], [-2.09, 6.28, 53.28], [-7.46, 5.15, 51.93], [-4.73, 5.15, 51.95], [-2.06, 1.49, 51.63], [-3.99, 2.99, 51.29], [-0.16, 3.0, 51.26], [-2.07, 6.51, 51.4], [-6.09, 6.38, 51.35], [-2.07, 4.56, 51.12], [-4.72, 0.69, 50.76], [-7.44, 0.69, 50.74], [-6.09, 3.54, 50.07], [-2.04, 6.73, 49.44], [-3.44, 2.79, 48.94], [-0.67, 2.76, 48.88], [-6.09, 5.82, 48.47], [-0.03, 0.4, 48.24], [-4.08, 0.43, 48.23], [-6.07, 3.89, 48.16], [-2.06, 3.91, 48.13], [-6.05, 1.96, 47.88], [-0.68, 4.99, 47.28], [-3.43, 5.07, 47.39], [-2.05, 1.18, 46.96], [-6.06, 4.2, 46.23], [-7.42, 0.39, 45.91], [-4.67, 0.31, 45.8], [-2.2, 3.39, 45.31], [-4.04, 4.96, 45.04], [-0.04, 4.93, 45.01], [-2.04, 1.46, 45.02], [-6.06, 1.46, 45.02], [-1.88, 6.5, 44.74], [-4.71, 2.54, 44.14], [-7.45, 2.62, 44.24], [-6.07, 5.7, 43.82], [-2.03, 1.75, 43.08], [-3.4, 4.91, 42.76], [-0.65, 4.82, 42.66], [-6.22, 0.94, 42.16], [-0.02, 2.51, 41.9], [-4.07, 2.48, 41.87], [-6.06, 5.98, 41.88], [-2.04, 5.98, 41.88], [-5.9, 4.05, 41.59], [-0.68, 0.09, 40.99], [-3.43, 0.17, 41.1], [-2.05, 3.25, 40.67], [-6.06, 6.27, 39.94], [-7.42, 2.46, 39.62], [-4.67, 2.38, 39.51], [-2.2, 5.46, 39.02], [-4.04, 0.06, 38.75], [-0.04, 0.03, 38.72], [-2.04, 3.53, 38.73], [-6.06, 3.53, 38.74], [-1.88, 1.6, 38.45], [-4.71, 4.61, 37.85], [-7.45, 4.69, 37.96], [-6.07, 0.8, 37.53], [-2.03, 3.82, 36.8], [-3.42, 6.88, 36.41], [-0.65, 6.87, 36.38], [-6.08, 3.03, 35.88], [-8.01, 4.52, 35.59], [-4.11, 4.53, 35.55], [-6.07, 1.09, 35.59], [-2.04, 1.05, 35.63], [-6.06, 6.12, 35.3], [-0.66, 2.18, 34.84], [-3.43, 2.18, 34.85], [-2.03, 5.1, 34.5], [-6.06, 1.42, 33.67], [-7.42, 4.21, 33.08], [-4.69, 4.21, 33.08], [-2.03, 0.38, 32.88], [-3.96, 1.95, 32.41], [-0.11, 1.95, 32.4], [-2.03, 5.42, 32.58], [-6.06, 5.48, 32.48], [-2.03, 3.48, 32.23], [-4.66, 6.71, 31.92], [-7.44, 6.71, 31.91], [-2.02, 5.78, 30.71]], "largest_force_eV_per_A": 0.03}, "notes_on_the_results": {"warnings": ["In r²SCAN's narrower gaps the two crystals' bands overlap, so charge that passes between them may make the offsets too small."]}, "run_times": ["structure search with the learned potential PET-MAD and D3 (132 atoms): 445 s on 16 vCPUs (AMD EPYC).", "r²SCAN+rVV10 potentials and edges of a bulk crystal in our DFT code, 2 runs (4 to 12 atoms): 5 to 8 s each on 16 vCPUs (AMD EPYC, Intel Xeon).", "HSE06 band edges of a bulk crystal in our DFT code, 2 runs (4 to 12 atoms): 8 to 13 s each on 16 vCPUs (AMD EPYC).", "r²SCAN+rVV10 relaxation of a slab in our DFT code, 3 runs (48 to 132 atoms): 32 to 269 s each on 16 vCPUs (AMD EPYC, Intel Xeon).", "r²SCAN+rVV10 single point of a slab in our DFT code, 3 runs (48 to 132 atoms): 56 to 259 s each on 16 vCPUs (AMD EPYC, Intel Xeon)."]}